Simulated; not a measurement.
{"formula": "RbLu(SeO4)2", "space_group": "P-3", "property": "orbital make-up of the electronic states", "method": {"name": "r²SCAN, with Löwdin's projections of the states", "program": "our DFT code", "known_error": "In our tests on 61 crystals, our DFT code and VASP agreed within 0.05 eV on a centre and 1 point on a share nine times in ten, but another choice of orbitals often changes a share by 10 to 60% of itself, and typically moves a centre by 0.1 eV, or by 0.3 for an early metal's d and 0.7 for a metal's p."}, "notes": ["Our DFT code projects the states on free atoms' orbitals, made orthogonal by Löwdin's method, and our own script averages over energy, so counts and shares are approximate.", "A shell's centre is the mean energy of the middle 80% of its filled states, over all its element's atoms, and its marks are the means around their 10% and 90% points. Its count includes its share of the bonds, so a formally empty shell has one too.", "What a shell has below the lowest energy that is counted, as in the 2s bands of N, O and F, is left out, so its count can be short.", "Energies are from the valence-band top, and states are counted down to −12 eV, or −17 for Rb 4p. A shell may have gaps between its marks, so its centre is a mean and needn't be a level. Weight in a distant band can pull a mark far out, and the centre too.", "The shares of the highest filled and the lowest empty state are means over any states that are degenerate with them. Those within 0.3 eV can differ, since a flatter band nearby can outweigh that state.", "The d shell of Lu is wide enough to take in part of the neighbours' states, so its weight in the filled states can be too high.", "r²SCAN puts Lu's filled 4f levels too high, so their centre is too shallow, and their share of the highest filled states can be too high.", "These states are calculated without spin–orbit coupling, which would split Lu 4f, Rb 4p and Se 4p.", "The remaining notes are on the crystal's structure and ground state.", "The gap in r²SCAN is typically 20 to 30% too narrow, by our tests."], "caution": "Some of these results are doubtful; see the notes after them.", "structure": {"cell": {"a": 5.331, "c": 8.469}, "sites": [["Rb", "1a", 0, 0, 0], ["Lu", "1b", 0, 0, 0.5], ["Se", "2d", "1/3", "2/3", 0.2732], ["O", "2d", "1/3", "2/3", 0.0827], ["O", "6g", 0.0713, 0.3546, 0.3412]], "relaxed_in": "r²SCAN", "starting_structure": "a guess, made by putting other elements into another crystal's structure, and relaxing or resizing it with learned potentials"}, "values": {"filled_shells": {"Rb 4p": {"electrons_per_atom": 6.0, "centre_eV": -7.78, "lower_mark_eV": -7.9, "upper_mark_eV": -7.7}, "Lu 5d": {"electrons_per_atom": 1.2, "centre_eV": -3.2, "lower_mark_eV": -7.4, "upper_mark_eV": -1.0}, "Lu 4f": {"electrons_per_atom": 14.0, "centre_eV": -1.46, "lower_mark_eV": -1.9, "upper_mark_eV": -0.9}, "Se 4p": {"electrons_per_atom": 1.4, "centre_eV": -5.16, "lower_mark_eV": -5.8, "upper_mark_eV": -3.2}, "O 2p": {"electrons_per_atom": 4.9, "centre_eV": -1.94, "lower_mark_eV": -5.7, "upper_mark_eV": -0.2}}, "shares_within_0.3_eV_of_the_valence_band_top_percent": {"O 2p": 94, "Lu 4f": 4, "the rest": 1}, "shares_within_0.3_eV_of_the_conduction_band_bottom_percent": {"O 2p": 28, "Se 4p": 1, "the rest": 71}, "shares_of_the_highest_filled_state_percent": {"O 2p": 93, "Lu 4f": 6, "the rest": 1}, "shares_of_the_lowest_empty_state_percent": {"O 2p": 25, "the rest": 74}}, "ground_state": {"method": "r²SCAN", "program": "our DFT code", "energy_above_hull_meV_per_atom": 0, "magnetic_order": "none"}, "notes_on_the_results": {"notes": ["The highest energy at which Rb 4p holds most of the states is −7.69 eV, and the next band begins 1.75 eV above that.", "The rest of the states lies in shells that aren't named, such as most elements' outer s, or in no orbital, as between the atoms. At the conduction-band bottom it is so large that the named shells are a poor description. Most metals' empty p shells aren't projected on, so their neighbours' counts and shares take in part of that weight."]}, "run_times": {"this_property": ["Our DFT code, r²SCAN single point with density of states (12 atoms, 108 k-points, 1,008-point k-mesh for the density of states): 9 s on 16 vCPUs (AMD EPYC)."]}}